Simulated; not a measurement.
{"material": "C2/c V₂Se₉(110) on Amm2 BaTiO₃(100)", "family": "junctions of semiconductors and insulators", "design": {"substrate": "BaTiO3 Amm2", "film": "V2Se9", "fit": 1}, "method": "One abrupt interface between two stoichiometric slabs in vacuum, at 0 K, with the film strained to the substrate. Indices are on the axes of each space group's standard setting. Each crystal was relaxed beforehand in r²SCAN+rVV10 in VASP. The learned potential PET-MAD ranked its faces and endings, and with D3 chose the arrangement, and but for magnetic metals and some other magnets set the film's thinning and inner displacements and each slab's far face, which DFT holds as they are. r²SCAN+rVV10 in our DFT code (PAW, 480 eV, dipole correction) relaxed up to 6 Å on each side of the interface, and the same atoms of each slab alone, for up to three pairs of endings. The values are those of the pair with the highest work of separation less the cost of its two cuts, which is the potential's less what the bare slabs gain in DFT. Band edges are those of the unstrained bulk crystals in HSE06, plus any spin–orbit shift from r²SCAN in VASP, lined up by the atoms' potentials in each slab's middle, and followed to the interface along any field there.", "check_against_measurements": {"summary": "The valence offsets were compared with published measurements on 103 pairs, whatever face was measured, and the conduction offsets on 40, many of them derived from measured gaps. They were 0.91 and 0.93 eV off (root mean square). Half of the valence offsets were within 0.38 eV, but 19 missed by over 1 eV, and the worst by 3.9 eV. Sorted afterwards, those with a face that is said to be made neutral by a partly filled plane, or with a warning of a field, did no better than predicting no change, and those with a gap of over 6 eV were about 1.2 eV off. The work and the dipole are unchecked. About a fifth of the library was added after this comparison: most of its magnets, ordered alloys and semimetals, every crystal of over 24 atoms, and those with Pr, Nd or a noble gas.", "properties": {"valence offset": {"bar": "missed, with a mean error in a change of 0.92 eV, against a bar of 0.35 and 1.76 for predicting no change", "least_change_taken_as_resolved": "0.95 eV"}, "conduction offset": {"bar": "missed, with a mean error in a change of 0.70 eV, against a bar of 0.35 and 1.42 for predicting no change", "least_change_taken_as_resolved": "0.95 eV"}}}, "warnings": ["Nothing tests how far the two crystals would react in time, or whether this interface could be grown. Other faces, endings or oxygen contents can give very different values."], "caution": "Some of these results are doubtful; see the notes after them.", "substrate": {"formula": "BaTiO3", "space_group": "Amm2", "lattice_lengths_A": [3.972, 5.668, 5.683], "face": "(100)", "cells_in_the_ending": 1, "outer_planes_before_relaxing": "TiO₂, BaO at 2.0 Å", "on_the_relaxed_bare_face": "each element's outermost atom lies at a depth of 0.0 Å for O, 0.1 Å for Ti and 1.9 Å for Ba", "hse06_gap_eV": 3.52, "r2scan_rvv10_gap_without_spin_orbit_coupling_eV": 2.44, "spin_orbit_coupling_included": true, "bare_ionisation_energy_eV": 7.5, "bare_electron_affinity_eV": 3.99}, "film": {"formula": "V2Se9", "space_group": "C2/c", "lattice_lengths_A": [10.542, 12.554, 8.15], "face": "(110)", "cells_in_the_ending": 1, "outer_planes_before_relaxing": "Se, Se at 0.7 Å, VSe at 1.1 Å, Se₄ at 2.4 Å (the cut goes through a plane of Se₂, and leaves it partly filled, with Se)", "on_the_relaxed_bare_face": "each element's outermost atom lies at a depth of 0.0 Å for Se and 1.7 Å for V", "note": "The lattice lengths are the unstrained crystal's, and the bare levels the strained film's.", "hse06_gap_eV": 1.53, "r2scan_rvv10_gap_without_spin_orbit_coupling_eV": 0.8, "spin_orbit_coupling_included": true, "bare_ionisation_energy_eV": 5.82, "bare_electron_affinity_eV": 4.28}, "fit": "1 cell of V₂Se₉(110) on 4 of BaTiO₃(100), with [001] along [011], in 64.4 Å² and 166 atoms; the film is strained by +1.6% and −4.8% in the plane and +0.9% along its normal", "values": {"valence_offset_eV": 1.3, "conduction_offset_eV": -0.68, "work_of_separation_J_per_m2": 0.37, "shortest_distance_across_A": 2.64, "interface_dipole_eV": -0.39, "alignment": "straddling (type I), with the lower conduction edge in V₂Se₉ and the higher valence edge in V₂Se₉"}, "standard_errors": {}, "definitions": {"valence_offset_eV": "The film's valence edge less the substrate's.", "conduction_offset_eV": "The film's conduction edge less the substrate's.", "work_of_separation_J_per_m2": "The energy to part the interface into two relaxed slabs, with the film still strained.", "shortest_distance_across_A": "The shortest distance between an atom of the substrate and one of the film.", "interface_dipole_eV": "How far joining raises the film's levels against the substrate's, from where a common vacuum level puts them."}, "search": ["the learned potential PET-MAD, with D3's dispersion, relaxed 32 placings of 2 pairs of endings, and has a work of separation of 0.39 J/m² for this one", "BaTiO₃ ends, before relaxing and in one cell of its face, in TiO₂, BaO at 2.0 Å", "V₂Se₉ ends, before relaxing and in one cell of its face, in Se, Se at 0.7 Å, VSe at 1.1 Å, Se₄ at 2.4 Å (the cut goes through a plane of Se₂, and leaves it partly filled, with Se)"], "other_endings": ["in the same DFT with BaTiO₃ ending in BaO, TiO₂ at 2.0 Å, which ranks 0.02 J/m² behind: valence offset −0.23 eV, conduction offset −2.22 eV, dipole +1.67 eV and work of separation 0.35 J/m², with a bare ionisation energy of 3.91 eV for BaTiO₃ and Se–O nearest across (its joined cell's furthest atom, of Se, moved 1.45 Å; less sure, for a field in a slab, next to no gap in the joined cell, states deep in a bare slab's gap, a rearranged joined cell and a slab that may have changed form)"], "bonding": "shortest distance across 2.64 Å (Se–Ti, the film's atom first); contacts within 1.17 times their covalent radii and 0.7 Å of both atoms' shortest: Se–Ti 1.6 per nm² at 2.64 Å", "structure": {"cell_A": [[8.027, 0.0, 0.0], [0.021, 8.027, 0.0], [0.0, 0.0, 57.6]], "symbols": "Ba O Ti O O Ba O Ti O O Ba O Ti O O Ba O Ti O O Ba O Ti O O Ba O Ti O O Ba O Ti O O Ba O Ti O O Ba O Ti O O Ba O Ti O O Ba O Ti O O Ba O Ti O O Ba O Ti O O Ba O Ti O O Ba O Ti O O Ba O Ti O O Ba O Ti O O Ba O Ti O O Ba O Ti O O Ba O Ti O O Se Se V Se Se Se Se Se V Se Se Se Se V Se Se Se Se Se V Se Se Se Se V Se Se Se Se Se V Se Se Se Se V Se Se Se Se Se V Se Se Se Se V Se Se Se Se Se V Se Se Se Se V Se Se Se Se Se V Se Se", "substrate_atoms": 100, "positions_from_the_learned_potential_A": [[0.03, 8.02, 6.76], [2.07, 2.06, 6.71], [1.98, 1.97, 8.6], [2.05, 0.07, 8.62], [0.07, 2.05, 8.62], [0.01, 0.0, 10.66], [2.07, 2.06, 10.65], [1.97, 1.97, 12.62], [2.06, 0.08, 12.62], [0.09, 2.06, 12.62], [0.01, 0.01, 14.6], [2.07, 2.06, 14.6], [1.97, 1.97, 16.59], [2.06, 0.08, 16.59], [0.09, 2.06, 16.59], [0.01, 0.01, 18.57], [2.07, 2.06, 18.57], [1.95, 1.95, 20.57], [2.07, 0.1, 20.55], [0.1, 2.06, 20.56], [8.05, 8.02, 22.6], [2.09, 2.06, 22.53], [1.91, 1.92, 24.48], [2.07, 0.12, 24.57], [0.12, 2.08, 24.49], [0.02, 4.01, 6.76], [2.08, 6.08, 6.71], [1.99, 5.99, 8.6], [2.06, 4.08, 8.62], [0.08, 6.06, 8.62], [0.02, 4.02, 10.66], [2.08, 6.08, 10.65], [1.98, 5.98, 12.62], [2.07, 4.09, 12.62], [0.1, 6.07, 12.62], [0.02, 4.02, 14.6], [2.08, 6.08, 14.6], [1.98, 5.98, 16.59], [2.07, 4.09, 16.59], [0.1, 6.07, 16.59], [0.02, 4.02, 18.57], [2.08, 6.08, 18.57], [1.96, 5.97, 20.55], [2.08, 4.12, 20.56], [0.11, 6.08, 20.55], [0.02, 4.02, 22.61], [2.07, 6.12, 22.53], [1.94, 5.97, 24.43], [2.07, 4.19, 24.44], [0.13, 6.11, 24.54], [4.04, 8.02, 6.76], [6.08, 2.06, 6.71], [6.0, 1.97, 8.6], [6.06, 0.07, 8.62], [4.08, 2.05, 8.62], [4.02, 0.0, 10.66], [6.08, 2.06, 10.65], [5.98, 1.97, 12.62], [6.07, 0.08, 12.62], [4.1, 2.06, 12.62], [4.02, 0.01, 14.6], [6.08, 2.06, 14.6], [5.98, 1.97, 16.59], [6.07, 0.08, 16.59], [4.1, 2.06, 16.59], [4.02, 0.01, 18.57], [6.08, 2.06, 18.57], [5.96, 1.95, 20.54], [6.08, 0.1, 20.56], [4.12, 2.06, 20.55], [4.01, 0.01, 22.63], [6.09, 2.07, 22.53], [6.0, 1.94, 24.41], [6.12, 0.13, 24.52], [4.2, 2.08, 24.52], [4.03, 4.01, 6.76], [6.09, 6.08, 6.71], [6.01, 5.99, 8.6], [6.07, 4.08, 8.62], [4.09, 6.06, 8.62], [4.03, 4.02, 10.66], [6.09, 6.08, 10.65], [5.99, 5.98, 12.62], [6.08, 4.09, 12.62], [4.11, 6.07, 12.62], [4.03, 4.02, 14.6], [6.09, 6.08, 14.6], [5.99, 5.98, 16.59], [6.08, 4.09, 16.59], [4.11, 6.07, 16.59], [4.03, 4.02, 18.57], [6.09, 6.08, 18.57], [5.97, 5.96, 20.54], [6.09, 4.11, 20.55], [4.13, 6.08, 20.56], [4.02, 4.01, 22.63], [6.09, 6.07, 22.54], [5.98, 5.95, 24.42], [6.12, 4.15, 24.55], [4.17, 6.1, 24.54], [5.87, 4.28, 50.89], [4.05, 6.95, 50.01], [6.33, 5.94, 49.2], [7.87, 4.17, 49.77], [2.67, 5.79, 48.48], [6.42, 0.32, 48.8], [4.09, 2.29, 48.11], [2.08, 1.18, 48.23], [4.08, 7.81, 47.62], [0.28, 6.95, 48.07], [5.37, 5.41, 47.22], [1.77, 3.99, 46.0], [7.45, 3.05, 46.09], [2.99, 1.7, 45.95], [5.09, 0.36, 45.41], [3.09, 7.29, 45.35], [0.52, 1.21, 45.15], [4.19, 3.68, 44.99], [7.54, 5.79, 43.86], [0.53, 3.45, 43.81], [2.95, 2.45, 43.42], [1.45, 5.46, 42.66], [6.45, 2.63, 42.74], [4.95, 5.63, 42.0], [7.36, 4.64, 41.6], [0.36, 2.3, 41.54], [3.7, 4.41, 40.43], [7.37, 6.88, 40.26], [4.77, 0.81, 40.03], [2.79, 7.74, 40.12], [4.87, 6.4, 39.47], [0.43, 5.02, 39.34], [6.07, 4.1, 39.39], [2.47, 2.55, 37.9], [0.06, 1.65, 37.94], [3.66, 0.24, 37.83], [5.77, 6.94, 37.18], [3.76, 5.83, 37.26], [1.19, 7.8, 37.03], [4.83, 2.25, 36.87], [0.15, 4.36, 35.74], [1.17, 2.02, 35.69], [3.59, 1.02, 35.3], [2.09, 4.03, 34.54], [7.09, 1.2, 34.62], [5.59, 4.2, 33.88], [8.01, 3.21, 33.48], [1.0, 0.87, 33.42], [4.35, 2.84, 32.44], [7.97, 5.45, 32.09], [5.35, 7.29, 31.92], [3.36, 6.15, 31.88], [5.49, 4.86, 31.37], [1.04, 3.6, 31.19], [6.76, 2.61, 31.33], [2.95, 1.07, 30.23], [0.06, 7.5, 28.94], [4.37, 6.74, 29.66], [6.32, 5.32, 29.0], [4.32, 4.21, 29.31], [2.09, 6.23, 28.26], [5.78, 0.78, 28.87], [0.53, 2.44, 27.82], [2.07, 0.64, 28.21], [4.36, 7.75, 27.33], [2.64, 2.63, 26.89]], "relaxed_positions_A": [[0.03, 8.02, 6.76], [2.07, 2.06, 6.71], [1.98, 1.97, 8.6], [2.05, 0.07, 8.62], [0.07, 2.05, 8.62], [0.01, 0.0, 10.66], [2.07, 2.06, 10.65], [1.97, 1.97, 12.62], [2.06, 0.08, 12.62], [0.09, 2.06, 12.62], [0.01, 0.01, 14.6], [2.07, 2.06, 14.6], [1.97, 1.97, 16.59], [2.06, 0.08, 16.59], [0.09, 2.06, 16.59], [0.01, 0.01, 18.57], [2.07, 2.06, 18.57], [1.96, 1.95, 20.56], [2.06, 0.09, 20.55], [0.1, 2.06, 20.56], [8.05, 8.03, 22.61], [2.09, 2.05, 22.53], [1.92, 1.92, 24.45], [2.08, 0.12, 24.57], [0.12, 2.08, 24.51], [0.02, 4.01, 6.76], [2.08, 6.08, 6.71], [1.99, 5.99, 8.6], [2.06, 4.08, 8.62], [0.08, 6.06, 8.62], [0.02, 4.02, 10.66], [2.08, 6.08, 10.65], [1.98, 5.98, 12.62], [2.07, 4.09, 12.62], [0.1, 6.07, 12.62], [0.02, 4.02, 14.6], [2.08, 6.08, 14.6], [1.98, 5.98, 16.59], [2.07, 4.09, 16.59], [0.1, 6.07, 16.59], [0.02, 4.02, 18.57], [2.08, 6.08, 18.57], [1.97, 5.97, 20.54], [2.07, 4.12, 20.56], [0.11, 6.07, 20.56], [0.03, 4.02, 22.61], [2.08, 6.11, 22.55], [1.95, 5.97, 24.42], [2.08, 4.18, 24.46], [0.14, 6.11, 24.54], [4.04, 8.02, 6.76], [6.08, 2.06, 6.71], [6.0, 1.97, 8.6], [6.06, 0.07, 8.62], [4.08, 2.05, 8.62], [4.02, 0.0, 10.66], [6.08, 2.06, 10.65], [5.98, 1.97, 12.62], [6.07, 0.08, 12.62], [4.1, 2.06, 12.62], [4.02, 0.01, 14.6], [6.08, 2.06, 14.6], [5.98, 1.97, 16.59], [6.07, 0.08, 16.59], [4.1, 2.06, 16.59], [4.02, 0.01, 18.57], [6.08, 2.06, 18.57], [5.97, 1.95, 20.54], [6.07, 0.09, 20.56], [4.12, 2.06, 20.55], [4.03, 0.01, 22.63], [6.1, 2.06, 22.54], [6.01, 1.94, 24.41], [6.12, 0.13, 24.54], [4.2, 2.08, 24.53], [4.03, 4.01, 6.76], [6.09, 6.08, 6.71], [6.01, 5.99, 8.6], [6.07, 4.08, 8.62], [4.09, 6.06, 8.62], [4.03, 4.02, 10.66], [6.09, 6.08, 10.65], [5.99, 5.98, 12.62], [6.08, 4.09, 12.62], [4.11, 6.07, 12.62], [4.03, 4.02, 14.6], [6.09, 6.08, 14.6], [5.99, 5.98, 16.59], [6.08, 4.09, 16.59], [4.11, 6.07, 16.59], [4.03, 4.02, 18.57], [6.09, 6.08, 18.57], [5.98, 5.96, 20.54], [6.08, 4.11, 20.55], [4.13, 6.07, 20.56], [4.03, 4.02, 22.63], [6.1, 6.07, 22.56], [6.0, 5.95, 24.42], [6.13, 4.15, 24.55], [4.17, 6.1, 24.56], [5.8, 4.31, 50.93], [3.98, 6.97, 50.05], [6.26, 5.97, 49.24], [7.8, 4.2, 49.81], [2.6, 5.82, 48.53], [6.35, 0.35, 48.85], [4.02, 2.32, 48.16], [2.01, 1.21, 48.28], [4.01, 7.84, 47.66], [0.21, 6.98, 48.11], [5.29, 5.44, 47.27], [1.7, 4.02, 46.05], [7.38, 3.08, 46.14], [2.92, 1.73, 45.99], [5.02, 0.39, 45.46], [3.02, 7.32, 45.4], [0.45, 1.23, 45.2], [4.12, 3.71, 45.04], [7.46, 5.82, 43.91], [0.46, 3.48, 43.86], [2.88, 2.48, 43.46], [1.38, 5.49, 42.71], [6.38, 2.66, 42.79], [4.88, 5.66, 42.04], [7.29, 4.67, 41.64], [0.29, 2.33, 41.59], [3.63, 4.44, 40.48], [7.3, 6.91, 40.31], [4.7, 0.84, 40.08], [2.72, 7.77, 40.17], [4.8, 6.43, 39.51], [0.36, 5.05, 39.39], [6.0, 4.13, 39.43], [2.4, 2.58, 37.95], [-0.01, 1.67, 37.98], [3.59, 0.27, 37.87], [5.7, 6.97, 37.23], [3.69, 5.86, 37.31], [1.12, 7.83, 37.08], [4.76, 2.28, 36.92], [0.08, 4.38, 35.79], [1.1, 2.05, 35.74], [3.52, 1.05, 35.34], [2.02, 4.06, 34.59], [7.02, 1.23, 34.67], [5.52, 4.23, 33.92], [7.93, 3.24, 33.52], [0.93, 0.9, 33.47], [4.28, 2.9, 32.43], [7.96, 5.47, 32.09], [5.38, 7.33, 31.81], [3.36, 6.23, 31.89], [5.48, 4.87, 31.41], [1.03, 3.56, 31.29], [6.7, 2.61, 31.36], [2.94, 1.01, 30.23], [-0.0, 7.58, 28.68], [4.31, 6.86, 29.57], [6.28, 5.38, 29.01], [4.27, 4.27, 29.37], [2.12, 6.21, 28.21], [5.78, 0.83, 28.71], [0.69, 2.6, 27.95], [2.08, 0.64, 28.18], [4.33, 7.73, 27.24], [2.73, 2.61, 26.86]], "largest_force_eV_per_A": 0.031}, "notes_on_the_results": {"warnings": ["Alone, the slab of V₂Se₉ has states deep in its gap, as a face that isn't fully reconstructed does. Its bare levels, the dipole and the work may therefore be far from a real surface's, and so may the line-up where the crystals hardly bond.", "The joined cell has next to no gap in r²SCAN, so the offsets depend on how the states there are filled.", "The joined cell has rearranged, moving an atom of Se in V₂Se₉ by 1.5 Å, and another search could end elsewhere.", "In the joined cell, through much of the slab of V₂Se₉, some distances between neighbours have changed by about 0.3 Å beyond any strain, so it may no longer have the structure that is named."]}, "run_times": ["structure search with the learned potential PET-MAD and D3 (166 atoms): 690 s on 16 vCPUs (AMD EPYC).", "r²SCAN+rVV10 potentials and edges of a bulk crystal in our DFT code, 2 runs (5 to 22 atoms): 17 to 25 s each on 16 vCPUs (Intel Xeon).", "HSE06 band edges of a bulk crystal in our DFT code (5 atoms): 19 s on 16 vCPUs (Intel Xeon).", "HSE06 band edges of a bulk crystal in our DFT code (22 atoms): 12 s on 60 vCPUs (AMD EPYC).", "r²SCAN+rVV10 relaxation of a slab in our DFT code, 5 runs (66 to 166 atoms): 97 to 3,175 s each on 16 vCPUs (Intel Xeon).", "r²SCAN+rVV10 single point of a slab in our DFT code, 5 runs (66 to 166 atoms): 82 to 912 s each on 16 vCPUs (AMD EPYC, Intel Xeon)."]}